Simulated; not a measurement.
{"formula": "Ti2O(PO4)2", "space_group": "C2/m", "property": "lattice thermal conductivity", "of": {"temperature_K": 300}, "method": {"name": "the phonons' Boltzmann equation with three-phonon, four-phonon and isotope scattering, and wave-like tunnelling between branches, on forces from r²SCAN", "program": "The DFT code, phono3py 4.13 and FourPhonon 1.3, with our own scripts for the force constants", "known_error": "In our test of r²SCAN near 300 K on 44 crystals that are bonded in three dimensions, it lay typically 13% above single crystals' measured values and 50% above polycrystals', and one in ten was off by a factor of 2."}, "notes": ["The crystal is taken as perfectly ordered, and any mixing of its elements on one kind of site, as in a solid solution, would usually lower the conductivity, and greatly if their masses differ widely.", "The conductivity is a mean over directions, for the perfect lattice as it is at 0 K, whether or not that survives to this temperature.", "The force constants were fitted to the forces in 70 randomly displaced supercells, with Born charges found by perturbation theory with r²SCAN.", "The strongest bonds set the cubic forces' share, which says little of a loosely held atom.", "The carriers' medians are weighted by the heat that each mode carries, and that of the free path needn't be the product of the other two. These medians follow whichever modes still carry the heat, so more scattering can raise them.", "The carriers' speed along a direction is only its part that way, and the figures that name no direction are of the mean.", "Branches are counted from the lowest at each wavevector.", "The phonons' mesh has 210 wavevectors, and a listed mode's share of the heat is that of all its equivalent wavevectors together. The modes nearest Γ also stand for the longer waves that the mesh misses, so their shares, and those of the lowest frequencies, depend on the mesh. The four-phonon rates are sampled at random, so the lifetime and share of a mode that is scattered mostly that way can be far off.", "Tunnelling between branches is in the conductivity, and is left out of the shares of the heat and of the medians.", "An element's sites are numbered in the order in which the structure lists them.", "Wavevectors q are in the reciprocal axes of the conventional cell.", "The remaining notes are on the crystal's structure and ground state.", "In a wide-gap oxide of Ti, V, Nb, Ta, Mo or W, the gap in r²SCAN is typically 0 to 15% below the measured edge of absorption, by our tests."], "structure": {"cell": {"a": 13.133, "b": 6.316, "c": 9.647, "beta": 131.81}, "sites": [["Ti", "4i", 0.0533, 0, 0.4053], ["Ti", "4i", 0.3163, 0, 0.8604], ["P", "4i", 0.1685, 0, 0.0391], ["P", "4i", 0.4074, 0, 0.6577], ["O", "4i", 0.0249, 0, 0.8448], ["O", "4i", 0.1143, 0, 0.659], ["O", "4i", 0.2616, 0, 0.5887], ["O", "4i", 0.2765, 0, 0.0219], ["O", "4i", 0.4851, 0, 0.8687], ["O", "8j", 0.0665, 0.3049, 0.4051], ["O", "8j", 0.1841, 0.1972, 0.1444]], "relaxed_in": "r²SCAN", "starting_structure": "a guess, made by putting other elements into another crystal's structure, and relaxing or resizing it with learned potentials"}, "values": {"conductivity_W_per_m_K": 4.9, "conductivity_by_axis_W_per_m_K": {"a": 3.9, "b": 7.6, "c": 3.0}, "principal_conductivities_W_per_m_K": [3.0, 4.2, 7.6], "isotopically_pure_conductivity_W_per_m_K": 5.0, "conductivity_in_100_nm_grains_W_per_m_K": 3.9, "conductivity_by_axis_within_one_100_nm_grain_W_per_m_K": {"a": 3.0, "b": 6.0, "c": 2.4}, "frequency_below_which_heat_is_carried_in_100_nm_grains_cm-1": {"50%": 99, "90%": 301}, "percent_of_heat_by_the_lowest_three_branches_in_100_nm_grains": 49, "lattice_thermal_diffusivity_mm2_per_s": 2.1, "isochoric_heat_capacity_MJ_per_m3_K": 2.34, "heat_carriers": {"median_free_path_nm": 18, "median_speed_km_per_s": 3.7, "median_lifetime_ps": 4.8, "percent_of_heat_capacity_that_carries_half_the_heat": 1.1}, "heat_carriers_along_the_best_direction": {"median_speed_km_per_s": 3.1, "median_lifetime_ps": 2.8, "percent_of_heat_capacity_that_carries_half_the_heat": 1.2}, "heat_carriers_along_the_worst_direction": {"median_speed_km_per_s": 2.3, "median_lifetime_ps": 6.2, "percent_of_heat_capacity_that_carries_half_the_heat": 0.32}, "frequency_below_which_heat_is_carried_cm-1": {"50%": 85, "90%": 258}, "percent_of_heat_by_frequency_cm-1": {"0 to 50": 22, "50 to 100": 39, "100 to 150": 17, "150 to 200": 9, "200 to 250": 3, "250 to 300": 3, "300 to 350": 1, "350 to 400": 2, "over 400": 4}, "percent_of_heat_by_branch": {"1": 25, "2": 24, "3": 10, "4": 7, "5": 4, "6": 2, "7 to 78": 26}, "modes_that_carry_the_most_heat": [{"branch": 2, "at": "q = (0, 1/7, 0)", "equivalent_wavevectors": 2, "frequency_cm-1": 30, "speed_km_per_s": 4.2, "lifetime_ps": 61, "percent_of_heat": 5.1}, {"branch": 1, "at": "q = (1/3, 0, −1/5)", "equivalent_wavevectors": 2, "frequency_cm-1": 33, "speed_km_per_s": 3.5, "lifetime_ps": 41, "percent_of_heat": 3.0}, {"branch": 4, "at": "q = (1/3, 1/7, −1/5)", "equivalent_wavevectors": 4, "frequency_cm-1": 93, "speed_km_per_s": 7.7, "lifetime_ps": 5.2, "percent_of_heat": 2.9}, {"branch": 1, "at": "q = (1/3, 0, 0)", "equivalent_wavevectors": 2, "frequency_cm-1": 43, "speed_km_per_s": 3.7, "lifetime_ps": 36, "percent_of_heat": 2.9}, {"branch": 1, "at": "q = (0, 1/7, 0)", "equivalent_wavevectors": 2, "frequency_cm-1": 29, "speed_km_per_s": 3.8, "lifetime_ps": 42, "percent_of_heat": 2.8}, {"branch": 3, "at": "q = (0, 1/7, 0)", "equivalent_wavevectors": 2, "frequency_cm-1": 81, "speed_km_per_s": 10, "lifetime_ps": 4.8, "percent_of_heat": 2.4}, {"branch": 1, "at": "q = (0, 1/7, 1/5)", "equivalent_wavevectors": 4, "frequency_cm-1": 47, "speed_km_per_s": 3.8, "lifetime_ps": 16, "percent_of_heat": 2.3}, {"branch": 3, "at": "q = (1/3, 0, −1/5)", "equivalent_wavevectors": 2, "frequency_cm-1": 61, "speed_km_per_s": 6.7, "lifetime_ps": 8.2, "percent_of_heat": 2.1}], "heat_capacity_weighted_anharmonic_linewidth_percent_of_frequency": 2.2, "cubic_forces_at_classical_thermal_displacements_percent_of_harmonic": 13, "four_phonon_percent_of_heat_carrying_phonons_scattering": 16, "tunnelling_percent_of_conductivity": 13}, "ground_state": {"method": "r²SCAN", "program": "dft", "energy_above_hull_meV_per_atom": 0, "magnetic_order": "none"}, "notes_on_the_results": {"notes": ["The direction of the lowest principal value lies 12° from c.", "The conductivity would be 24% higher without four-phonon scattering, and 1% lower in the relaxation-time approximation.", "Our own correction for the longest sound waves, which phono3py's mesh samples poorly, gives 14% of the conductivity.", "The grains' walls are taken to scatter every phonon. The conductivity in grains includes 0.64 W/(m K) of tunnelling, which was calculated again with the walls' scattering added to the modes' widths. The values by axis within one grain include tunnelling.", "Tunnelling isn't calculated again for the mean values without four-phonon scattering and with one isotope of each element, but is held at 0.64 W/(m K).", "By the fitted force constants, the lowest optical mode at Γ is 67 cm⁻¹, with 80% of its kinetic energy on O (43% on O6 and 23% on O3) and 16% on Ti (11% on Ti1); and the lowest mode of the waves that double the cell, at q = (1, 0, 1/2), is 68 cm⁻¹, moving the atoms mostly along b, with 64% of its kinetic energy on O (27% on O6 and 15% on O3), 25% on Ti (14% on Ti2 and 10% on Ti1) and 12% on P (11% on P1). A mode can be low because its atoms are heavy, so these shares needn't show which atom is held most loosely.", "A separate calculation of its harmonic spectrum, by frozen waves, found no imaginary mode at its own wavevectors."]}, "run_times": {"this_property": ["Drawing of randomly displaced supercells: 3 s on 4 vCPUs (Intel Xeon).", "r²SCAN single point, 74 runs: from 5 s (104 atoms, 2 k-points) to 59 s (130 atoms, 2×2×2 k-mesh) on 16 vCPUs, summing to 20 min.", "r²SCAN DFPT permittivity and Born charges with their ground state (26 atoms, 36 k-points, further k-points of its own for the field's response): 13 s on 16 vCPUs (AMD EPYC).", "phono3py and FourPhonon, phonon Boltzmann transport with three-phonon scattering and randomly sampled four-phonon processes, after a fit of force constants to given forces (26 atoms, 210 three-phonon q-points): 7.2 min on 16 vCPUs (Intel Xeon).", "Together these used 7.3 vCPU-hours."]}}